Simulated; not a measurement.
{"formula": "Nb3Ni", "space_group": "Cmmm", "property": "Bader charges", "method": {"name": "r²SCAN, with Bader's analysis of the density", "program": "our DFT code", "known_error": "In our tests on over 100 crystals, our DFT code's and VASP's mean charges of an element differed by 0.01 e in the median, and by about 0.3 e at most, in perchlorates, where our DFT code's match a calculation with all the electrons."}, "notes": ["Sites are numbered by element in the order of the structure's list, and are given only where an element's atoms differ by 0.05 e or more.", "A Bader charge is not an oxidation state: in a salt it's usually smaller, and in an alloy it also counts how the atoms share the space.", "Our own script averages the atoms' charges, and gives any maximum of the density on a bond between two like atoms of a non-metal or metalloid to those atoms.", "Electrons between the atoms, as in an electride, count as an atom's unless the density has a maximum there."], "structure": {"cell": {"a": 3.468, "b": 4.274, "c": 8.668}, "sites": [["Nb", "2a", 0, 0, 0], ["Nb", "4l", 0, 0.5, 0.278], ["Ni", "2d", 0, 0, 0.5]], "relaxed_in": "r²SCAN", "starting_structure": "a guess, made by putting other elements into another crystal's structure, and relaxing or resizing it with learned potentials"}, "values": {"mean_charges_e": {"Nb": 0.25, "Ni": -0.75}, "charges_of_unlike_sites_e": {"Nb1": 0.05, "Nb2": 0.35}, "mean_basin_volumes_Å3": {"Nb": 16.7, "Ni": 14.2}}, "ground_state": {"method": "r²SCAN", "program": "our DFT code", "energy_above_hull_meV_per_atom": 66, "magnetic_order": "none"}, "notes_on_the_results": {"notes": ["The remaining notes are on the crystal's structure and ground state.", "Another structure of this formula, one built by analogy with a form of Nb₃Pt, in space group Pm-3n, lies 6 meV per atom below the crystal."]}, "run_times": {"this_property": ["Our DFT code, r²SCAN single point with Bader charges (4 atoms, 3,200 k-points): 37 s on 4 vCPUs (AMD EPYC)."]}}